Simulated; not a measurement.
{"series": "Adsorption of NHx on bare MgO(100)", "what_changes": "the number of H", "about": "These values are gathered from the members' own records, and the series may have further members that aren't given here. A pair of members is compared in the methods that have both. The methods disagree on it if two put it in opposite orders, each by more than any stated margin, and it's otherwise too close to tell if one is within that margin. Signs are counted likewise. A percentage is null where the mean size is within the margin. Agreement between methods doesn't show that they're right.", "quantities": [{"quantity": "adsorption energy, in eV", "methods_and_checks": ["Plane-wave PAW DFT, with one adsorbate in a periodic slab's cell. A learned potential proposed the poses, r²SCAN+rVV10 relaxed the best, and the other functionals took its lowest structure, which they relaxed again on metals and left as it was elsewhere, so another form may be lower in them. Each value is for the lowest structure found in which the adsorbate stays whole, counted from the clean slab and the free adsorbate, and is negative for binding. A member that reacted in every start, or in effect in its lowest structure, is missing. Reactions weren't searched for and no barrier was calculated, so a member with no remark on a lower product may be only metastable too. Members can also differ in their cell, as each one's coverage shows, and unlike surfaces in their slab's thickness and in how fully they're ended."], "members": [{"member": "N", "note": "0.7 per nm²; N bonded to the surface's Mg at 2.11 Å; its class is unchecked against measurements", "r²SCAN+rVV10": -0.93, "rev-vdW-DF2": -1.19, "RPBE-D3": -1.02, "HSE06-D3": -1.0, "ωB97M-V": -0.82}, {"member": "NH2", "note": "0.7 per nm²; N bonded to the surface's Mg at 2.16 Å; its class is unchecked against measurements", "r²SCAN+rVV10": -0.68, "rev-vdW-DF2": -0.72, "RPBE-D3": -0.7, "HSE06-D3": -0.6, "ωB97M-V": -0.52}, {"member": "NH3", "note": "0.7 per nm²; N bonded to the surface's Mg at 2.23 Å", "r²SCAN+rVV10": -0.67, "rev-vdW-DF2": -0.57, "RPBE-D3": -0.62, "HSE06-D3": -0.68, "ωB97M-V": -0.65}], "agreement": {"margin": 0.05, "all methods": {"on_each_member's_sign": {"agree": 3, "disagree": 0}, "on_each_pair's_order": {"agree": 2, "disagree": 1}}, "rev-vdW-DF2 against r²SCAN+rVV10": {"on_each_member's_sign": {"agree": 3, "disagree": 0}, "on_each_pair's_order": {"agree": 2, "disagree": 0, "too_close_to_tell": 1}, "mean_difference": -0.0667, "mean_absolute_difference_as_percent_of_the_mean_size": 17.5, "mean_absolute_difference_in_changes_between_members_as_percent_of_their_mean_size": 138.5}, "RPBE-D3 against r²SCAN+rVV10": {"on_each_member's_sign": {"agree": 3, "disagree": 0}, "on_each_pair's_order": {"agree": 2, "disagree": 0, "too_close_to_tell": 1}, "mean_difference": -0.02, "mean_absolute_difference_as_percent_of_the_mean_size": 7.0, "mean_absolute_difference_in_changes_between_members_as_percent_of_their_mean_size": 53.8}, "HSE06-D3 against r²SCAN+rVV10": {"on_each_member's_sign": {"agree": 3, "disagree": 0}, "on_each_pair's_order": {"agree": 2, "disagree": 0, "too_close_to_tell": 1}, "mean_difference": 0.0, "mean_absolute_difference_as_percent_of_the_mean_size": 7.0, "mean_absolute_difference_in_changes_between_members_as_percent_of_their_mean_size": 57.7}, "ωB97M-V against r²SCAN+rVV10": {"on_each_member's_sign": {"agree": 3, "disagree": 0}, "on_each_pair's_order": {"agree": 2, "disagree": 0, "too_close_to_tell": 1}, "mean_difference": 0.0967, "mean_absolute_difference_as_percent_of_the_mean_size": 12.7, "mean_absolute_difference_in_changes_between_members_as_percent_of_their_mean_size": 53.8}}}]}